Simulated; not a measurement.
{"formula": "Sc2AgGa3", "space_group": "P3m1", "property": "plasma frequency and Fermi velocity", "method": {"name": "r²SCAN", "program": "The DFT code and BoltzTraP2 26.3.1", "known_error": "In our tests on 28 metals, its plasma frequencies missed the measured ones by 13% in the median and were mostly too high, most of all in the magnets Fe and FeSn, at 1.7 and 2.6 times the measured."}, "notes": ["BoltzTraP2 interpolated the bands from 572 irreducible k-points. The sums over the Fermi surface are at 300 K, without spin–orbit coupling. The plasma frequency is Drude's, unscreened. All electrons are taken to have one mean free path λ, which isn't calculated. Correlations that make electrons heavier are left out."], "values": {"plasma_frequency_eV": 2.48, "rms_fermi_velocity_1e5_m_per_s": 4.51, "resistivity_times_mean_free_path_1e-16_ohm_m2": 37.0, "lowest_plasma_frequency_eV": 1.67, "highest_plasma_frequency_eV": 2.8, "resistivity_times_mean_free_path_along_best_axis_1e-16_ohm_m2": 29.7, "resistivity_times_mean_free_path_along_worst_axis_1e-16_ohm_m2": 72.4}, "structure": {"cell": {"a": 4.338, "c": 6.763}, "sites": [["Sc", "1a", 0, 0, 0], ["Sc", "1a", 0, 0, 0.4822], ["Ag", "1b", "1/3", "2/3", 0.198], ["Ga", "1b", "1/3", "2/3", 0.7891], ["Ga", "1c", "2/3", "1/3", 0.2783], ["Ga", "1c", "2/3", "1/3", 0.6868]], "relaxed_in": "r²SCAN", "starting_structure": "a guess, made by putting other elements into another crystal's structure, and relaxing or resizing it with learned potentials"}, "ground_state": {"method": "r²SCAN", "program": "dft", "energy_above_hull_meV_per_atom": 0, "magnetic_order": "none"}, "notes_on_the_results": {"notes": ["The plasma frequency is 2.80 eV in the ab plane and 1.67 along c, with a root mean square of 2.48. On their own k-mesh, these sums have 0.21 states per eV and atom at the Fermi level.", "The resistivity times λ is 29.7 × 10⁻¹⁶ Ω m² in the ab plane and 72.4 along c, with a harmonic mean of 37.0."]}, "run_times": {"this_property": ["r²SCAN single point with band energies, 2 runs (6 atoms, 450 k-points): 15 s (bands at 82 k-points) and 24 s (bands at 238 k-points) on 4 vCPUs (AMD EPYC).", "r²SCAN single point with band energies, 3 runs (6 atoms, 450 k-points): from 11 s (bands at 572 k-points) to 14 s (bands at 320 k-points) on 16 vCPUs (AMD EPYC), summing to 37 s.", "BoltzTraP2, band interpolation and Boltzmann transport, 3 runs (6 atoms, 4 bands): from 3 s (82 irreducible k-points) to 4 s (572 irreducible k-points) on 4 vCPUs (Intel Xeon), summing to 10 s.", "Together these used 13 vCPU-minutes."]}}